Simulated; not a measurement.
{"series": "Paramagnetic Ag on a site of a group-IV crystal, at the charge 0, with S = 3/2", "what_changes": "the host or the site, and with them perhaps the atom that holds the spin", "about": "These values are gathered from the members' own records, and the series may have further members that aren't given here. A pair of members is compared in the methods that have both. The methods disagree on it if two put it in opposite orders, each by more than any stated margin, and it's otherwise too close to tell if one is within that margin. Signs are counted likewise. A percentage is null where the mean size is within the margin. Agreement between methods doesn't show that they're right.", "quantities": [{"quantity": "the isotropic hyperfine coupling of ¹⁰⁷Ag, in MHz", "methods_and_checks": ["These are calculated by DFT in VASP, in HSE06, a dielectric-dependent PBE0, r²SCAN and PBEsol, all at HSE06's static structure, with no spin–orbit coupling. Even in the hybrids, a small isotropic part can be off by tens of per cent or more for that reason, as each record's tests on radicals show. Each cell has one k-point. For the same spin density a coupling goes as 1/S. Against measured couplings, HSE06's median error in size was 7% for nuclei other than transition-metal guests' own, which passed our check, and 39% for those, which missed it: d³ and d⁵ ions were too small, and the d⁷ and d⁸ ions of Co, Ni and Cu too large."], "members": [{"member": "Ag_C(0) in diamond", "HSE06": 57.9, "DD-PBE0": 50.7, "r²SCAN": 62.2, "PBEsol": 26.2}, {"member": "Ag_Si(0) in 3C-SiC", "note": "its own record has a further note", "HSE06": 50.1, "DD-PBE0": 41.4, "r²SCAN": 44.7, "PBEsol": 19.6}, {"member": "Ag_Si(0) in 4H-SiC", "note": "on the hexagonal site of Si", "HSE06": 49.9, "DD-PBE0": 40.8, "r²SCAN": 45.1, "PBEsol": 19.9}], "agreement": {"margin": 1.0, "all methods": {"on_each_member's_sign": {"agree": 3, "disagree": 0}, "on_each_pair's_order": {"agree": 2, "disagree": 0, "too_close_to_tell": 1}}, "DD-PBE0 against HSE06": {"on_each_member's_sign": {"agree": 3, "disagree": 0}, "on_each_pair's_order": {"agree": 2, "disagree": 0, "too_close_to_tell": 1}, "mean_difference": -8.33, "mean_absolute_difference_as_percent_of_the_mean_size": 15.8, "mean_absolute_difference_in_changes_between_members_as_percent_of_their_mean_size": 23.8}, "r²SCAN against HSE06": {"on_each_member's_sign": {"agree": 3, "disagree": 0}, "on_each_pair's_order": {"agree": 2, "disagree": 0, "too_close_to_tell": 1}, "mean_difference": -1.97, "mean_absolute_difference_as_percent_of_the_mean_size": 9.2, "mean_absolute_difference_in_changes_between_members_as_percent_of_their_mean_size": 121.3}, "PBEsol against HSE06": {"on_each_member's_sign": {"agree": 3, "disagree": 0}, "on_each_pair's_order": {"agree": 2, "disagree": 0, "too_close_to_tell": 1}, "mean_difference": -30.7, "mean_absolute_difference_as_percent_of_the_mean_size": 58.4, "mean_absolute_difference_in_changes_between_members_as_percent_of_their_mean_size": 21.2}}}, {"quantity": "the net spin in the space that is nearer to the guest than to any other atom, in electrons", "methods_and_checks": ["These are calculated by DFT in VASP, in HSE06, a dielectric-dependent PBE0, r²SCAN and PBEsol, all at HSE06's static structure, with no spin–orbit coupling. Even in the hybrids, a small isotropic part can be off by tens of per cent or more for that reason, as each record's tests on radicals show. Each cell has one k-point. For the same spin density a coupling goes as 1/S. Against measured couplings, HSE06's median error in size was 7% for nuclei other than transition-metal guests' own, which passed our check, and 39% for those, which missed it: d³ and d⁵ ions were too small, and the d⁷ and d⁸ ions of Co, Ni and Cu too large."], "members": [{"member": "Ag_C(0) in diamond", "HSE06": 0.527, "DD-PBE0": 0.53, "r²SCAN": 0.511, "PBEsol": 0.531}, {"member": "Ag_Si(0) in 3C-SiC", "note": "its own record has a further note", "HSE06": 0.451, "DD-PBE0": 0.456, "r²SCAN": 0.445, "PBEsol": 0.444}, {"member": "Ag_Si(0) in 4H-SiC", "note": "on the hexagonal site of Si", "HSE06": 0.464, "DD-PBE0": 0.472, "r²SCAN": 0.463, "PBEsol": 0.474}], "agreement": {"margin": 0.02, "all methods": {"on_each_member's_sign": {"agree": 3, "disagree": 0}, "on_each_pair's_order": {"agree": 2, "disagree": 0, "too_close_to_tell": 1}}, "DD-PBE0 against HSE06": {"on_each_member's_sign": {"agree": 3, "disagree": 0}, "on_each_pair's_order": {"agree": 2, "disagree": 0, "too_close_to_tell": 1}, "mean_difference": 0.00533, "mean_absolute_difference_as_percent_of_the_mean_size": 1.1, "mean_absolute_difference_in_changes_between_members_as_percent_of_their_mean_size": 6.6}, "r²SCAN against HSE06": {"on_each_member's_sign": {"agree": 3, "disagree": 0}, "on_each_pair's_order": {"agree": 2, "disagree": 0, "too_close_to_tell": 1}, "mean_difference": -0.00767, "mean_absolute_difference_as_percent_of_the_mean_size": 1.6, "mean_absolute_difference_in_changes_between_members_as_percent_of_their_mean_size": 19.7}, "PBEsol against HSE06": {"on_each_member's_sign": {"agree": 3, "disagree": 0}, "on_each_pair's_order": {"agree": 2, "disagree": 0, "too_close_to_tell": 1}, "mean_difference": 0.00233, "mean_absolute_difference_as_percent_of_the_mean_size": 1.5, "mean_absolute_difference_in_changes_between_members_as_percent_of_their_mean_size": 22.4}}}]}